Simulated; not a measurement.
{"material": "amorphous Si₄₄Y₄₂La₁₄ oxynitride with 36% N", "family": "silicate, aluminate and oxynitride glasses", "design": {"Al": 0, "Mg": 0, "Sr": 0, "La": 14, "Y": 42, "Sc": 0, "Ta": 0, "Ti": 0, "nitrogen": 36}, "nominal_atomic_percent": {"Si": 17.9, "Y": 17.09, "La": 5.7, "O": 37.96, "N": 21.35}, "method": "One small cell of this glass, which a learned potential quenched from the melt. r²SCAN in the DFT code relaxed the atoms without spin, in a cell whose volume the potential had set, and HSE06 was run on the result. A gap lies between a cell's highest filled and lowest empty levels at Γ, so tail and defect states count. The formation energy is from the elements' crystals and O₂ and N₂ molecules, with no correction. The quench is many orders of magnitude faster than any real melt's, and the glass has no hydrogen or pores, so a deposited film may be denser or lighter. This composition may crystallise, unmix or lose nitrogen when it is really melted.", "check_against_measurements": "None of these values has been checked against measurements.", "atoms_in_the_cell": {"La": 5, "N": 17, "O": 31, "Si": 14, "Y": 14}, "shows_crystalline_order": false, "formation_energy_ev_per_atom": -2.724, "r2scan_gap_ev": 3.28, "hse06_gap_ev": 4.162, "relaxation": {"converged": true, "steps": 7, "energy_change_ev": -0.153, "largest_force_left_ev_per_angstrom": 0.036}, "structure_from_the_learned_potential": {"cubic_cell_side_angstrom": 10.367, "positions_angstrom": {"La": [[0.324, 1.329, 6.114], [7.17, 6.629, 2.109], [8.929, 9.435, 3.637], [1.945, 0.562, 2.337], [4.144, 3.704, 7.448]], "N": [[6.477, 0.159, 9.767], [6.933, 4.999, 0.2], [9.56, 4.88, 9.365], [7.165, 5.747, 4.505], [10.058, 8.872, 6.904], [2.103, 3.293, 6.08], [5.75, 0.894, 4.799], [9.257, 5.415, 1.68], [8.677, 2.74, 0.662], [4.325, 1.224, 8.03], [6.394, 3.256, 3.226], [4.273, 4.679, 10.137], [9.144, 6.057, 6.59], [6.79, 3.266, 6.026], [4.612, 1.391, 2.022], [4.724, 4.945, 5.239], [1.979, 10.206, 7.66]], "O": [[5.851, 5.728, 8.071], [3.621, 9.656, 9.853], [9.579, 4.428, 4.43], [0.89, 2.591, 3.642], [0.771, 9.671, 4.225], [9.62, 7.103, 4.167], [0.866, 8.539, 9.454], [9.906, 0.649, 2.152], [1.991, 6.318, 10.334], [3.236, 8.865, 2.257], [2.063, 5.955, 4.324], [4.187, 6.34, 2.967], [9.94, 0.449, 8.98], [2.156, 1.424, 9.979], [4.67, 8.454, 7.369], [3.821, 8.249, 4.816], [5.713, 8.425, 2.907], [2.006, 6.718, 7.13], [7.385, 8.139, 6.52], [2.815, 1.212, 4.562], [8.495, 7.663, 8.785], [3.097, 3.817, 3.455], [6.904, 0.786, 7.206], [8.564, 8.476, 1.36], [5.455, 7.291, 10.189], [2.067, 4.119, 8.775], [1.667, 3.916, 0.953], [8.486, 1.247, 5.029], [7.189, 0.793, 2.427], [9.839, 2.976, 7.473], [6.284, 2.792, 8.896]], "Si": [[6.991, 1.583, 5.737], [2.554, 4.778, 10.24], [5.604, 5.694, 9.745], [0.449, 9.588, 8.283], [6.286, 4.231, 4.678], [5.988, 1.223, 8.531], [2.318, 2.776, 4.515], [8.837, 5.822, 4.896], [5.827, 1.544, 3.22], [3.546, 5.273, 4.078], [8.851, 7.677, 7.155], [8.624, 4.451, 0.389], [3.003, 0.52, 8.928], [4.16, 7.989, 3.229]], "Y": [[7.922, 4.226, 7.869], [6.466, 8.584, 8.604], [5.127, 9.814, 1.133], [8.773, 2.544, 2.982], [8.556, 0.307, 0.43], [0.344, 2.714, 9.636], [0.775, 4.843, 7.102], [4.044, 10.314, 6.008], [0.756, 4.822, 2.814], [2.914, 7.769, 8.837], [5.571, 6.987, 5.941], [1.268, 7.842, 5.351], [10.0, 6.954, 10.346], [5.763, 3.042, 0.787]]}}, "structure_relaxed_by_dft": {"cubic_cell_side_angstrom": 10.367, "positions_angstrom": {"La": [[0.298, 1.298, 6.126], [7.182, 6.575, 2.14], [8.858, 9.452, 3.629], [1.904, 0.52, 2.341], [4.165, 3.683, 7.442]], "N": [[6.47, 0.185, 9.781], [6.947, 5.041, 0.175], [9.57, 4.863, 9.388], [7.182, 5.744, 4.54], [10.07, 8.85, 6.932], [2.11, 3.232, 6.065], [5.734, 0.928, 4.796], [9.25, 5.371, 1.707], [8.639, 2.731, 0.639], [4.338, 1.211, 8.026], [6.431, 3.261, 3.226], [4.267, 4.677, 10.077], [9.173, 6.067, 6.608], [6.788, 3.277, 6.037], [4.644, 1.391, 1.999], [4.723, 4.935, 5.242], [2.002, 10.156, 7.666]], "O": [[5.879, 5.723, 8.04], [3.629, 9.684, 9.871], [9.639, 4.456, 4.475], [0.887, 2.583, 3.597], [0.733, 9.703, 4.257], [9.599, 7.143, 4.194], [0.852, 8.558, 9.509], [9.904, 0.636, 2.139], [1.995, 6.316, 10.324], [3.229, 8.847, 2.26], [2.041, 5.954, 4.376], [4.154, 6.324, 2.974], [9.95, 0.454, 8.956], [2.144, 1.433, 9.94], [4.695, 8.476, 7.359], [3.81, 8.231, 4.819], [5.704, 8.396, 2.917], [2.033, 6.731, 7.173], [7.391, 8.129, 6.533], [2.833, 1.195, 4.502], [8.492, 7.662, 8.797], [3.072, 3.832, 3.453], [6.905, 0.792, 7.202], [8.478, 8.494, 1.363], [5.383, 7.298, 10.11], [2.056, 4.118, 8.756], [1.68, 3.926, 0.939], [8.479, 1.269, 5.023], [7.208, 0.789, 2.472], [9.844, 2.974, 7.466], [6.295, 2.805, 8.876]], "Si": [[6.987, 1.601, 5.74], [2.543, 4.776, 10.209], [5.603, 5.706, 9.711], [0.468, 9.574, 8.297], [6.296, 4.234, 4.688], [6.001, 1.232, 8.532], [2.315, 2.747, 4.489], [8.859, 5.833, 4.926], [5.847, 1.559, 3.203], [3.526, 5.274, 4.112], [8.854, 7.673, 7.176], [8.624, 4.44, 0.394], [3.009, 0.518, 8.922], [4.157, 7.973, 3.234]], "Y": [[7.93, 4.257, 7.878], [6.469, 8.608, 8.602], [5.14, 9.811, 1.149], [8.79, 2.552, 2.959], [8.561, 0.319, 0.414], [0.334, 2.722, 9.6], [0.804, 4.836, 7.053], [4.066, 10.316, 6.006], [0.783, 4.831, 2.824], [2.923, 7.797, 8.866], [5.571, 6.974, 5.969], [1.248, 7.879, 5.399], [10.008, 6.899, 10.324], [5.722, 3.058, 0.748]]}}, "run_times": ["a learned potential's quench at 7 K/ps in LAMMPS, 4 melts to a run, 4 runs (398 to 403 atoms): 3,595 to 3,731 s each on 4 vCPUs (AMD EPYC).", "a learned potential's quench of 6 small cells in LAMMPS (81 atoms): 271 s on 4 vCPUs (AMD EPYC).", "r²SCAN relaxation, 6 runs (79 to 81 atoms): 37 to 117 s each on 16 vCPUs (Intel Xeon).", "r²SCAN single point, 6 runs (79 to 81 atoms): 7 to 13 s each on 16 vCPUs (AMD EPYC, Intel Xeon).", "HSE06 single point, 6 runs (79 to 81 atoms): 31 to 40 s each on 16 vCPUs (Intel Xeon)."]}